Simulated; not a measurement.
{"formula": "CrPd4Pt3", "space_group": "Immm", "property": "magnetocrystalline anisotropy and orbital moments", "method": {"name": "r²SCAN with spin–orbit coupling, in the projected form, by second variation, summed by tetrahedra", "program": "dft", "known_error": "On 20 ferromagnetic metals in our tests, given their measured structures and orders, it had the measured easy direction for 16 and the anisotropy constant within a factor of two for 10, but another order can reverse its sign. r²SCAN has no unique form for spins that can tilt. On 60 random magnets with small cells, in the DFT code but with smearing, older PAW data and coarser k-meshes, the spin–orbit part in its multicollinear form, which we trust less, differed from the projected form's by a median of 21%, and had the other sign for 6. In the projected form, second variation came within 10% of self-consistent runs for 56 of the 58 of those that had both."}, "notes": ["With so heavy an element, second variation can be a third off a self-consistent result.", "The anisotropy is for 0 K, and includes the dipolar energy. We haven't tested the orbital moments against measurements.", "An element's sites are numbered as they come in the structure.", "The remaining notes are on the crystal's structure and ground state.", "r²SCAN can give a metal moments that are too large, or that the real one lacks, and can choose the wrong order."], "structure": {"cell": {"a": 3.882, "b": 3.912, "c": 15.674}, "sites": [["Cr", "2a", 0, 0, 0], ["Pd", "4i", 0, 0, 0.2518], ["Pd", "4j", 0.5, 0, 0.1235], ["Pt", "2c", 0.5, 0.5, 0], ["Pt", "4j", 0.5, 0, 0.3794]], "relaxed_in": "r²SCAN", "starting_structure": "a guess, made by putting other elements into another crystal's structure, and relaxing or resizing it with learned potentials"}, "values": {"anisotropy_constant_MJ_per_m3": 0.24, "anisotropy_energy_meV_per_magnetic_atom": 0.18, "easy_axis": "[0.22 1 0]", "hard_axis": "[1 −0.22 0]", "direction_is_clear_of_the_k_point_error": false, "orbital_moments_μB": {"spins along [0.22 1 0]": {"Cr": 0.077, "Pd1": 0.003, "Pt1": 0.016}, "spins along c": {"Cr": 0.111, "Pd1": 0.007, "Pt1": -0.001}}}, "ground_state": {"method": "r²SCAN", "program": "dft", "energy_above_hull_meV_per_atom": 0, "magnetic_order": "antiferromagnetic"}, "notes_on_the_results": {"notes": ["In the calculated order, spins are opposed in all of the Cr–Cr pairs at 3.88 Å and in all at 3.91 Å. The real crystal's pattern can be another.", "Spin–orbit coupling is added to the collinear state by second variation. In r²SCAN the spin moments within atomic spheres are Cr ±3.11, Pd1 ±0.10 μB.", "The easiest direction comes out as [0.22 1 0]. Spins along c cost 0.178 meV per magnetic atom more, and along [1 −0.22 0], the hardest, 0.319. The barrier between the first two is K = 0.239 MJ/m³, to within about 0.166 from the k-points and how they are summed. K is too near its error, so which direction is easier isn't settled. The order has less symmetry than the crystal, and this is for the domain whose spins are reversed by the shortest step along [1 −1 1] and kept by that along [111].", "In meV per magnetic atom, the energy along c less that along [0.22 1 0] is made of +0.44 from spin–orbit coupling in second variation with smearing, −0.25 from removing the smearing and −0.02 from the dipolar fields between the atoms (without a sample's shape). Half the change in each element's spin–orbit energy is Cr +0.15, Pd +0.20, Pt +0.67. That splits what two elements cause together equally between them, and would add up to the first part if second order were exact. Here the shares add up to +1.02, which is far from it, so they are at best a rough guide to which element causes the anisotropy.", "Orbital moments are means over a site's atoms, projected on orthogonalised (Löwdin) atomic orbitals, in second variation, and positive where parallel to the atom's spin.", "The dipolar part is summed over the spin density of the run without spin–orbit coupling. It leaves out each atom's field on itself, taking an atom to be all the points that lie nearest to it.", "In its projected form, r²SCAN sees the spin density only along the direction that is being tested, so a tilt of the spins away from that direction has no exchange field.", "By the DFT code's own check, second variation's spin–orbit part may be off even in sign, through terms of higher order in the coupling or too coarse a k-mesh.", "The finest k-mesh has 6,480 points. The directions' energies are summed on it by tetrahedra, which have no smearing but converge more slowly with the k-mesh. The density, the spin and orbital moments and the elements' shares have a Gaussian smearing of 0.1 eV. The PAW data and the cutoff, of 627 eV, are the defaults of the DFT code."]}, "run_times": {"this_property": ["r²SCAN single point (16 atoms, 240 k-points, spin-polarised): 35 s on 16 vCPUs (Intel Xeon).", "NumPy and SciPy, dipolar sum over the spin density: 5 s on 16 vCPUs (Intel Xeon).", "r²SCAN single point with force-theorem magnetic anisotropy, continued from the converged state, 2 runs (16 atoms, 240 k-points, spin-polarised): 9.5 min (1,920-point k-mesh for the non-self-consistent bands) and 35 min (6,480-point k-mesh for the non-self-consistent bands) on 16 vCPUs (Intel Xeon).", "Together these used 12 vCPU-hours."]}}